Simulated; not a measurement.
{"material": "Fm-3m Au(111) on P6₃mc CdSe(0001)A", "family": "metals on semiconductors and insulators", "design": {"substrate": "CdSe", "film": "Au", "fit": 1}, "method": "One abrupt interface between two stoichiometric slabs in vacuum, at 0 K, with the film strained to the substrate. Indices are on the axes of each space group's standard setting. Each crystal was relaxed beforehand in r²SCAN+rVV10 in VASP. The learned potential PET-MAD ranked its faces and endings, and with D3 chose the arrangement, and but for magnetic metals and some other magnets set the film's thinning and inner displacements and each slab's far face, which DFT holds as they are. r²SCAN+rVV10 in our DFT code (PAW, 480 eV, dipole correction) relaxed up to 6 Å on each side of the interface, and the same atoms of each slab alone, for up to three pairs of endings. The values are those of the pair with the highest work of separation less the cost of its two cuts, which is the potential's less what the bare slabs gain in DFT. Band edges are those of the unstrained bulk crystals in HSE06, plus any spin–orbit shift from r²SCAN in VASP, lined up by the atoms' potentials in each slab's middle, and followed to the interface along any field there.", "check_against_measurements": {"summary": "The barriers were compared with published measurements on 249 pairs, whatever face was measured and with a pair's two barriers related by its measured gap, and were 0.45 eV off for electrons and 0.53 for holes (root mean square), with the largest misses on wide gaps. Their differences between two substrates under one metal beat predicting none, though for electrons only narrowly without the gaps of over 5 eV, but those between two metals on one substrate didn't: they were 0.44 eV off against 0.38, though 70% of those measured at 0.2 eV or more had the right sign. The works were compared with those of 62 pairs, mostly from liquid drops on ceramics or glass and then raised by 28% (the median by which the solid metals' calculated surface energies exceed their liquids' measured surface tensions), and were 0.76 J/m² too high on average, most of all on nitrides, SiC and diamond, and their differences were worse than predicting none (1.04 against 0.54 J/m²). The dipole is unchecked. Where two metals' barriers were calculated to differ by 0.65 eV or more, the measured difference was typically a third of that, so a ranking of metals is the calculation's, and may not hold in real contacts. The 25 electron barriers that were calculated at 0.6 eV or less, with 1.5 eV or more for holes, were 0.5 eV too low on average. About a fifth of the library was added after this comparison: most of its magnets, ordered alloys and semimetals, every crystal of over 24 atoms, and those with Pr, Nd or a noble gas. Eleven electron barriers with those metals, seven of them Cr's, were then 0.77 eV off, or 0.43 without Cr on BN, which was 2.2 eV too low. Three more were stopped unfinished.", "properties": {"electron barrier": {"bar": "missed, with an error in a change of substrate of 0.63 eV, against a bar of 0.40 and 1.31 for predicting no change", "least_change_taken_as_resolved": "0.65 eV"}, "hole barrier": {"bar": "missed, with an error in a change of substrate of 0.80 eV, against a bar of 0.40 and 1.71 for predicting no change", "least_change_taken_as_resolved": "0.8 eV"}}, "failed": {"a barrier's change between two metals on one substrate": "an error of 0.44 eV, against a bar of 0.40 and 0.38 for predicting no change", "work of separation": "an error in a change of 1.04 J/m², against a bar of 0.45 and 0.54 for predicting no change"}}, "warnings": ["Nothing tests how far the two crystals would react in time, or whether this interface could be grown. Other faces, endings or oxygen contents can give very different values."], "caution": "Some of these results are doubtful; see the notes after them.", "substrate": {"formula": "CdSe", "space_group": "P6_3mc", "lattice_lengths_A": [4.328, 4.328, 7.049], "face": "(0001)A", "cells_in_the_ending": 4, "outer_planes_before_relaxing": "Cd₃, Se₄ at 0.9 Å", "on_the_relaxed_bare_face": "each element's outermost atom lies at a depth of 0.0 Å for Se and 0.0 Å for Cd", "hse06_gap_eV": 1.46, "r2scan_rvv10_gap_without_spin_orbit_coupling_eV": 1.08, "spin_orbit_coupling_included": true, "bare_ionisation_energy_eV": 5.75, "bare_electron_affinity_eV": 4.29}, "film": {"formula": "Au", "space_group": "Fm-3m", "lattice_lengths_A": [4.112, 4.112, 4.112], "face": "(111)", "cells_in_the_ending": 1, "outer_planes_before_relaxing": "Au, Au at 2.4 Å", "note": "The lattice lengths are the unstrained crystal's, and the bare levels the strained film's.", "bare_work_function_eV": 5.2}, "fit": "9 cells of Au(111) on 4 of CdSe(0001)A, with [01-1] along [11-20], in 64.9 Å² and 101 atoms; the film is strained by −0.8% and −0.8% in the plane and +1.1% along its normal", "values": {"electron_barrier_eV": 0.5, "hole_barrier_eV": 0.95, "work_of_separation_J_per_m2": 0.83, "shortest_distance_across_A": 2.89, "interface_dipole_eV": 0.4}, "standard_errors": {}, "definitions": {"electron_barrier_eV": "The substrate's conduction edge less the Fermi level.", "hole_barrier_eV": "The Fermi level less the substrate's valence edge.", "work_of_separation_J_per_m2": "The energy to part the interface into two relaxed slabs, with the film still strained.", "shortest_distance_across_A": "The shortest distance between an atom of the substrate and one of the film.", "interface_dipole_eV": "How far joining raises the film's levels against the substrate's, from where a common vacuum level puts them."}, "search": ["the learned potential PET-MAD, with D3's dispersion, relaxed 32 placings of 2 pairs of endings, and has a work of separation of 0.77 J/m² for this one", "CdSe(0001)A is made neutral by a partly filled outer plane, and ends, before relaxing and in 4 cells of its face, in Cd₃, Se₄ at 0.9 Å"], "other_endings": ["in the same DFT with CdSe ending in Se, Cd₄ at 2.7 Å, which ranks 0.13 J/m² behind: electron barrier 0.52 eV, hole barrier 0.93 eV, dipole −0.07 eV and work of separation 0.99 J/m², with a bare ionisation energy of 6.20 eV for CdSe and Au–Se nearest across (its joined cell's furthest atom, of Se, moved 2.68 Å; less sure, for a field in a slab, a rearranged joined cell and a rearranged bare slab)"], "bonding": "shortest distance across 2.89 Å (Au–Cd, the film's atom first); contacts within 1.17 times their covalent radii and 0.7 Å of both atoms' shortest: Au–Cd 9.2 per nm² at 2.89–2.95 Å, Au–Se 1.5 per nm² at 2.95 Å", "structure": {"cell_A": [[8.657, 0.0, 0.0], [-4.328, 7.497, 0.0], [0.0, 0.0, 48.0]], "symbols": "Cd Se Se Se Se Cd Cd Cd Cd Se Se Se Se Cd Cd Cd Cd Se Se Se Se Cd Cd Cd Cd Se Se Se Se Cd Cd Cd Cd Se Se Se Se Cd Cd Cd Cd Se Se Se Se Cd Cd Cd Cd Se Se Se Se Cd Cd Cd Au Au Au Au Au Au Au Au Au Au Au Au Au Au Au Au Au Au Au Au Au Au Au Au Au Au Au Au Au Au Au Au Au Au Au Au Au Au Au Au Au Au Au Au Au", "substrate_atoms": 56, "positions_from_the_learned_potential_A": [[6.49, 3.73, 6.62], [6.5, 1.34, 7.65], [4.42, 4.94, 7.66], [2.17, 1.25, 7.42], [-0.09, 4.95, 7.64], [2.17, 6.24, 8.32], [4.15, 2.38, 8.62], [-2.16, 6.46, 8.62], [0.19, 2.4, 8.62], [2.16, 6.25, 11.04], [4.32, 2.49, 11.24], [-2.16, 6.26, 11.24], [0.01, 2.49, 11.24], [6.49, 1.25, 12.05], [4.33, 5.0, 12.05], [2.16, 1.25, 12.05], [0.0, 5.0, 12.05], [6.49, 1.25, 14.7], [4.33, 5.0, 14.7], [2.16, 1.25, 14.7], [0.0, 5.0, 14.7], [2.16, 6.25, 15.57], [4.33, 2.5, 15.57], [-2.16, 6.25, 15.57], [0.0, 2.5, 15.57], [2.16, 6.25, 18.22], [4.33, 2.5, 18.22], [-2.16, 6.25, 18.22], [0.0, 2.5, 18.22], [6.49, 1.25, 19.09], [4.33, 5.0, 19.09], [2.16, 1.25, 19.09], [0.0, 5.0, 19.09], [6.49, 1.25, 21.75], [4.33, 5.0, 21.75], [2.16, 1.25, 21.75], [0.0, 5.0, 21.75], [2.16, 6.25, 22.62], [4.33, 2.5, 22.62], [-2.16, 6.25, 22.62], [0.0, 2.5, 22.62], [2.17, 6.24, 25.24], [4.36, 2.51, 25.28], [-2.16, 6.21, 25.28], [-0.03, 2.51, 25.28], [6.49, 1.21, 26.17], [4.31, 5.01, 26.18], [2.17, 1.25, 26.02], [0.04, 5.01, 26.17], [6.51, 0.95, 28.82], [4.13, 5.13, 28.83], [2.17, 1.27, 28.7], [0.28, 5.14, 28.81], [4.49, 2.57, 29.17], [-2.12, 6.11, 29.16], [-0.15, 2.59, 29.2], [-2.01, 7.03, 41.38], [-3.45, 6.2, 38.92], [-2.01, 5.37, 36.52], [-2.01, 7.04, 34.1], [-3.48, 6.2, 31.73], [3.76, 2.03, 41.38], [2.32, 1.2, 38.92], [3.76, 0.37, 36.52], [3.75, 2.03, 34.1], [2.31, 1.2, 31.64], [5.21, 4.53, 41.38], [3.76, 3.7, 38.92], [5.2, 2.87, 36.52], [5.2, 4.53, 34.15], [3.74, 3.71, 31.73], [0.88, 7.03, 41.38], [-0.57, 6.2, 38.92], [0.87, 5.37, 36.52], [0.87, 7.03, 34.11], [-0.57, 6.2, 31.69], [6.65, 2.03, 41.38], [5.21, 1.2, 38.92], [6.64, 0.37, 36.52], [6.64, 2.03, 34.14], [5.2, 1.18, 31.69], [-0.57, 4.53, 41.38], [-2.01, 3.7, 38.92], [-0.57, 2.87, 36.52], [-0.57, 4.53, 34.14], [-2.03, 3.7, 31.72], [3.76, 7.03, 41.38], [2.32, 6.2, 38.92], [3.76, 5.37, 36.52], [3.75, 7.03, 34.13], [2.3, 6.2, 31.69], [0.88, 2.03, 41.38], [-0.57, 1.2, 38.92], [0.87, 0.37, 36.52], [0.88, 2.03, 34.11], [-0.58, 1.18, 31.73], [2.32, 4.53, 41.38], [0.88, 3.7, 38.92], [2.32, 2.87, 36.52], [2.31, 4.53, 34.13], [0.87, 3.7, 31.72]], "relaxed_positions_A": [[6.49, 3.73, 6.62], [6.5, 1.34, 7.65], [4.42, 4.94, 7.66], [2.17, 1.25, 7.42], [-0.09, 4.95, 7.64], [2.17, 6.24, 8.32], [4.15, 2.38, 8.62], [-2.16, 6.46, 8.62], [0.19, 2.4, 8.62], [2.16, 6.25, 11.04], [4.32, 2.49, 11.24], [-2.16, 6.26, 11.24], [0.01, 2.49, 11.24], [6.49, 1.25, 12.05], [4.33, 5.0, 12.05], [2.16, 1.25, 12.05], [0.0, 5.0, 12.05], [6.49, 1.25, 14.7], [4.33, 5.0, 14.7], [2.16, 1.25, 14.7], [0.0, 5.0, 14.7], [2.16, 6.25, 15.57], [4.33, 2.5, 15.57], [-2.16, 6.25, 15.57], [0.0, 2.5, 15.57], [2.16, 6.25, 18.22], [4.33, 2.5, 18.22], [-2.16, 6.25, 18.22], [0.0, 2.5, 18.22], [6.49, 1.25, 19.09], [4.33, 5.0, 19.09], [2.16, 1.25, 19.09], [0.0, 5.0, 19.09], [6.49, 1.25, 21.75], [4.33, 5.0, 21.75], [2.16, 1.25, 21.75], [0.0, 5.0, 21.75], [2.16, 6.25, 22.62], [4.33, 2.5, 22.62], [-2.16, 6.25, 22.62], [0.0, 2.5, 22.62], [2.16, 6.25, 25.23], [4.34, 2.51, 25.27], [-2.16, 6.23, 25.27], [-0.02, 2.51, 25.27], [6.49, 1.22, 26.16], [4.3, 5.01, 26.16], [2.16, 1.25, 26.05], [0.02, 5.01, 26.16], [6.52, 0.98, 28.79], [4.12, 5.13, 28.79], [2.17, 1.26, 28.73], [0.26, 5.13, 28.79], [4.5, 2.58, 29.23], [-2.13, 6.07, 29.23], [-0.14, 2.59, 29.27], [-1.93, 6.98, 41.41], [-3.37, 6.15, 38.95], [-1.93, 5.31, 36.55], [-2.0, 7.03, 34.15], [-3.5, 6.21, 31.77], [3.84, 1.98, 41.41], [2.4, 1.15, 38.95], [3.84, 0.32, 36.55], [3.76, 2.02, 34.15], [2.28, 1.21, 31.69], [5.28, 4.48, 41.41], [3.84, 3.65, 38.95], [5.28, 2.82, 36.55], [5.22, 4.52, 34.18], [3.72, 3.72, 31.77], [0.96, 6.98, 41.41], [-0.49, 6.15, 38.95], [0.95, 5.31, 36.55], [0.88, 7.02, 34.16], [-0.59, 6.21, 31.74], [6.73, 1.98, 41.41], [5.29, 1.15, 38.95], [6.72, 0.32, 36.55], [6.65, 2.02, 34.18], [5.17, 1.2, 31.74], [-0.49, 4.48, 41.41], [-1.93, 3.65, 38.95], [-0.49, 2.82, 36.55], [-0.56, 4.52, 34.18], [-2.04, 3.71, 31.74], [3.84, 6.98, 41.41], [2.4, 6.15, 38.95], [3.84, 5.31, 36.55], [3.77, 7.01, 34.17], [2.28, 6.21, 31.75], [0.96, 1.98, 41.41], [-0.49, 1.15, 38.95], [0.95, 0.32, 36.55], [0.89, 2.02, 34.17], [-0.6, 1.2, 31.79], [2.4, 4.48, 41.41], [0.96, 3.65, 38.95], [2.4, 2.82, 36.55], [2.33, 4.52, 34.17], [0.85, 3.72, 31.79]], "largest_force_eV_per_A": 0.011}, "notes_on_the_results": {"known_limit": "Against measurements of liquid metals on crystals with a gap, this method's works of separation did worse than predicting no change. They are those of ideal, clean faces, and can be many times the measured ones, above all on diamond, SiC and nitrides. ", "warnings": ["The slab of CdSe carries a field, by which its levels are put 0.14 eV higher at the interface than in its middle. The values are less sure for that.", "CdSe's bare levels, and so the dipole, are those of its partly filled plane, and may be far from a real surface's. So may the line-up, where the crystals hardly bond."]}, "run_times": ["structure search with the learned potential PET-MAD and D3 (101 atoms): 275 s on 16 vCPUs (AMD EPYC).", "r²SCAN+rVV10 potentials and edges of a bulk crystal in our DFT code (4 atoms): 6 s on 16 vCPUs (AMD EPYC).", "HSE06 band edges of a bulk crystal in our DFT code (4 atoms): 26 s on 16 vCPUs (Intel Xeon).", "r²SCAN+rVV10 relaxation of a slab in our DFT code, 5 runs (45 to 101 atoms): 46 to 367 s each on 16 vCPUs (AMD EPYC, Intel Xeon).", "r²SCAN+rVV10 single point of a slab in our DFT code, 5 runs (45 to 101 atoms): 70 to 348 s each on 16 vCPUs (AMD EPYC, Intel Xeon)."]}